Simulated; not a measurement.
{"material": "P6₃mc CdS(10-10) on Pmn2₁ Cu₂HgSiSe₄(010)", "family": "junctions of semiconductors and insulators", "design": {"substrate": "Cu2HgSiSe4", "film": "CdS", "fit": 1}, "method": "One abrupt interface between two stoichiometric slabs in vacuum, at 0 K, with the film strained to the substrate. Indices are on the axes of each space group's standard setting. Each crystal was relaxed beforehand in r²SCAN+rVV10 in VASP. The learned potential PET-MAD ranked its faces and endings, and with D3 chose the arrangement, and but for magnetic metals and some other magnets set the film's thinning and inner displacements and each slab's far face, which DFT holds as they are. r²SCAN+rVV10 in our DFT code (PAW, 480 eV, dipole correction) relaxed up to 6 Å on each side of the interface, and the same atoms of each slab alone, for up to three pairs of endings. The values are those of the pair with the highest work of separation less the cost of its two cuts, which is the potential's less what the bare slabs gain in DFT. Band edges are those of the unstrained bulk crystals in HSE06, plus any spin–orbit shift from r²SCAN in VASP, lined up by the atoms' potentials in each slab's middle, and followed to the interface along any field there.", "check_against_measurements": {"summary": "The valence offsets were compared with published measurements on 103 pairs, whatever face was measured, and the conduction offsets on 40, many of them derived from measured gaps. They were 0.91 and 0.93 eV off (root mean square). Half of the valence offsets were within 0.38 eV, but 19 missed by over 1 eV, and the worst by 3.9 eV. Sorted afterwards, those with a face that is said to be made neutral by a partly filled plane, or with a warning of a field, did no better than predicting no change, and those with a gap of over 6 eV were about 1.2 eV off. The work and the dipole are unchecked. About a fifth of the library was added after this comparison: most of its magnets, ordered alloys and semimetals, every crystal of over 24 atoms, and those with Pr, Nd or a noble gas.", "properties": {"valence offset": {"bar": "missed, with a mean error in a change of 0.92 eV, against a bar of 0.35 and 1.76 for predicting no change", "least_change_taken_as_resolved": "0.95 eV"}, "conduction offset": {"bar": "missed, with a mean error in a change of 0.70 eV, against a bar of 0.35 and 1.42 for predicting no change", "least_change_taken_as_resolved": "0.95 eV"}}}, "warnings": ["Spin–orbit coupling may close or invert Cu₂HgSiSe₄'s gap, which these edges don't allow for, so they may be out by a few tenths of an eV.", "Nothing tests how far the two crystals would react in time, or whether this interface could be grown. Other faces, endings or oxygen contents can give very different values."], "substrate": {"formula": "Cu2HgSiSe4", "space_group": "Pmn2_1", "lattice_lengths_A": [8.003, 6.772, 6.574], "face": "(010)", "cells_in_the_ending": 1, "outer_planes_before_relaxing": "Cu₂Se₂, SiSe at 1.0 Å, HgSe at 1.3 Å", "on_the_relaxed_bare_face": "each element's outermost atom lies at a depth of 0.0 Å for Se, 0.9 Å for Cu, 1.2 Å for Si and 1.3 Å for Hg", "hse06_gap_eV": 1.04, "r2scan_rvv10_gap_without_spin_orbit_coupling_eV": 0.31, "spin_orbit_coupling_included": true, "bare_ionisation_energy_eV": 5.53, "bare_electron_affinity_eV": 4.49}, "film": {"formula": "CdS", "space_group": "P6_3mc", "lattice_lengths_A": [4.149, 4.149, 6.761], "face": "(10-10)", "cells_in_the_ending": 1, "outer_planes_before_relaxing": "CdS, CdS at 1.2 Å", "on_the_relaxed_bare_face": "each element's outermost atom lies at a depth of 0.0 Å for S and 0.8 Å for Cd", "note": "The lattice lengths are the unstrained crystal's, and the bare levels the strained film's.", "hse06_gap_eV": 2.19, "r2scan_rvv10_gap_without_spin_orbit_coupling_eV": 1.59, "spin_orbit_coupling_included": true, "bare_ionisation_energy_eV": 6.75, "bare_electron_affinity_eV": 4.56}, "fit": "2 cells of CdS(10-10) on 1 of Cu₂HgSiSe₄(010), with [0001] along [001], in 52.6 Å² and 112 atoms; the film is strained by −2.8% and −3.6% in the plane and +3.8% along its normal", "values": {"valence_offset_eV": -0.71, "conduction_offset_eV": 0.44, "work_of_separation_J_per_m2": 0.82, "shortest_distance_across_A": 2.25, "interface_dipole_eV": 0.51, "alignment": "straddling (type I), with the lower conduction edge in Cu₂HgSiSe₄ and the higher valence edge in Cu₂HgSiSe₄"}, "standard_errors": {}, "definitions": {"valence_offset_eV": "The film's valence edge less the substrate's.", "conduction_offset_eV": "The film's conduction edge less the substrate's.", "work_of_separation_J_per_m2": "The energy to part the interface into two relaxed slabs, with the film still strained.", "shortest_distance_across_A": "The shortest distance between an atom of the substrate and one of the film.", "interface_dipole_eV": "How far joining raises the film's levels against the substrate's, from where a common vacuum level puts them."}, "search": ["the learned potential PET-MAD, with D3's dispersion, relaxed 32 placings, and has a work of separation of 0.84 J/m² for this one", "Cu₂HgSiSe₄ ends, before relaxing and in one cell of its face, in Cu₂Se₂, SiSe at 1.0 Å, HgSe at 1.3 Å", "CdS ends, before relaxing and in one cell of its face, in CdS, CdS at 1.2 Å"], "other_endings": [], "bonding": "shortest distance across 2.25 Å (S–Cu, the film's atom first); contacts within 1.17 times their covalent radii and 0.7 Å of both atoms' shortest: S–Cu 3.8 per nm² at 2.25 Å, Cd–Se 3.8 per nm² at 2.72 Å", "structure": {"cell_A": [[6.574, 0.0, 0.0], [0.0, 8.003, 0.0], [0.0, 0.0, 60.48]], "symbols": "Se Se Cu Cu Se Si Hg Se Se Hg Si Se Cu Cu Se Se Se Se Cu Cu Se Si Hg Se Se Hg Si Se Cu Cu Se Se Se Se Cu Cu Se Si Hg Se Se Hg Si Se Cu Cu Se Se Se Se Cu Cu Se Si Hg Se Se Hg Si Se Cu Cu Se Se Cd S Cd S Cd S Cd S Cd S Cd S Cd S Cd S Cd S Cd S Cd S Cd S Cd S Cd S Cd S Cd S Cd S Cd S Cd S Cd S Cd S Cd S Cd S Cd S", "substrate_atoms": 64, "positions_from_the_learned_potential_A": [[0.91, 2.2, 6.55], [0.91, 5.8, 6.55], [3.06, 2.07, 7.42], [3.06, 5.92, 7.42], [4.38, 4.0, 7.28], [0.09, 4.0, 7.68], [0.13, 0.01, 7.84], [3.99, 8.0, 7.98], [0.62, 4.0, 9.93], [3.29, 4.0, 9.81], [3.33, 8.0, 10.17], [1.05, 8.0, 10.36], [0.01, 2.01, 11.11], [0.01, 5.99, 11.11], [4.2, 1.81, 11.24], [4.2, 6.19, 11.24], [0.91, 2.19, 13.36], [0.91, 5.82, 13.36], [3.29, 1.99, 13.49], [3.29, 6.01, 13.49], [4.33, 4.0, 14.26], [0.05, 4.0, 14.47], [6.56, 0.0, 14.66], [3.91, 0.0, 14.67], [0.62, 4.0, 16.7], [3.28, 4.0, 16.71], [3.34, 0.0, 16.9], [1.05, 0.0, 17.11], [0.01, 2.01, 17.88], [0.01, 5.99, 17.88], [4.2, 1.81, 18.02], [4.2, 6.19, 18.02], [0.91, 2.19, 20.13], [0.91, 5.82, 20.13], [3.29, 1.99, 20.26], [3.29, 6.01, 20.26], [4.33, 4.0, 21.03], [0.05, 4.0, 21.25], [6.56, 0.0, 21.43], [3.91, 0.0, 21.44], [0.62, 4.0, 23.48], [3.28, 4.0, 23.49], [3.34, 0.0, 23.67], [1.05, 0.0, 23.89], [0.01, 2.01, 24.66], [0.01, 5.99, 24.66], [4.2, 1.81, 24.79], [4.2, 6.19, 24.79], [0.91, 2.19, 26.9], [0.91, 5.82, 26.9], [3.29, 2.0, 27.02], [3.28, 6.03, 27.02], [4.35, 4.01, 27.75], [0.06, 4.0, 28.03], [0.0, 8.0, 28.2], [3.92, 0.01, 28.18], [0.6, 4.01, 30.28], [3.22, 4.0, 30.16], [3.35, 8.0, 30.4], [1.08, 0.0, 30.62], [0.1, 2.0, 31.54], [0.1, 6.01, 31.54], [4.25, 1.83, 31.44], [4.25, 6.16, 31.45], [6.08, 2.01, 53.09], [3.85, 2.01, 53.93], [3.26, 0.01, 52.55], [0.72, 0.01, 52.31], [6.51, 4.01, 49.9], [3.99, 4.01, 50.06], [3.29, 2.01, 48.69], [0.77, 2.01, 48.66], [0.01, 2.0, 46.25], [4.06, 2.01, 46.29], [3.29, 0.01, 44.97], [0.77, 0.01, 44.93], [0.01, 4.0, 42.52], [4.06, 4.01, 42.56], [3.29, 2.01, 41.24], [0.77, 2.01, 41.2], [0.01, 2.0, 38.79], [4.06, 2.01, 38.83], [3.25, 0.01, 37.56], [0.73, 0.0, 37.44], [0.01, 4.01, 35.08], [4.04, 4.0, 35.1], [3.16, 1.97, 33.93], [0.7, 2.04, 33.7], [6.08, 6.01, 53.09], [3.85, 6.01, 53.93], [3.26, 4.01, 52.55], [0.72, 4.01, 52.31], [6.51, 0.01, 49.9], [3.99, 0.01, 50.06], [3.29, 6.01, 48.69], [0.77, 6.01, 48.66], [0.01, 6.0, 46.25], [4.06, 6.02, 46.29], [3.29, 4.01, 44.97], [0.77, 4.01, 44.93], [0.01, 0.0, 42.52], [4.06, 0.01, 42.56], [3.29, 6.01, 41.24], [0.77, 6.01, 41.2], [0.01, 6.0, 38.79], [4.06, 6.02, 38.83], [3.29, 4.01, 37.52], [0.76, 4.01, 37.47], [0.02, 0.01, 35.01], [4.06, 0.01, 35.17], [3.16, 6.04, 33.93], [0.7, 5.98, 33.69]], "relaxed_positions_A": [[0.91, 2.2, 6.55], [0.91, 5.8, 6.55], [3.06, 2.07, 7.42], [3.06, 5.92, 7.42], [4.38, 4.0, 7.28], [0.09, 4.0, 7.68], [0.13, 0.01, 7.84], [3.99, 8.0, 7.98], [0.62, 4.0, 9.93], [3.29, 4.0, 9.81], [3.33, 8.0, 10.17], [1.05, 8.0, 10.36], [0.01, 2.01, 11.11], [0.01, 5.99, 11.11], [4.2, 1.81, 11.24], [4.2, 6.19, 11.24], [0.91, 2.19, 13.36], [0.91, 5.82, 13.36], [3.29, 1.99, 13.49], [3.29, 6.01, 13.49], [4.33, 4.0, 14.26], [0.05, 4.0, 14.47], [6.56, 0.0, 14.66], [3.91, 0.0, 14.67], [0.62, 4.0, 16.7], [3.28, 4.0, 16.71], [3.34, 0.0, 16.9], [1.05, 0.0, 17.11], [0.01, 2.01, 17.88], [0.01, 5.99, 17.88], [4.2, 1.81, 18.02], [4.2, 6.19, 18.02], [0.91, 2.19, 20.13], [0.91, 5.82, 20.13], [3.29, 1.99, 20.26], [3.29, 6.01, 20.26], [4.33, 4.0, 21.03], [0.05, 4.0, 21.25], [6.56, 0.0, 21.43], [3.91, 0.0, 21.44], [0.62, 4.0, 23.48], [3.28, 4.0, 23.49], [3.34, 0.0, 23.67], [1.05, 0.0, 23.89], [0.01, 2.01, 24.66], [0.01, 5.99, 24.66], [4.2, 1.81, 24.79], [4.2, 6.19, 24.79], [0.91, 2.19, 26.9], [0.91, 5.82, 26.9], [3.29, 1.99, 27.03], [3.29, 6.02, 27.03], [4.34, 4.0, 27.77], [0.06, 4.0, 28.04], [0.01, 8.0, 28.18], [3.93, 0.0, 28.19], [0.61, 4.0, 30.29], [3.23, 4.0, 30.18], [3.33, 8.0, 30.4], [1.06, 0.0, 30.61], [0.1, 2.0, 31.53], [0.1, 6.01, 31.53], [4.25, 1.83, 31.45], [4.25, 6.17, 31.45], [6.07, 2.01, 53.1], [3.84, 2.01, 53.94], [3.26, 0.01, 52.56], [0.71, 0.01, 52.31], [6.5, 4.01, 49.91], [3.99, 4.01, 50.07], [3.29, 2.0, 48.7], [0.76, 2.01, 48.66], [-0.0, 2.0, 46.26], [4.05, 2.01, 46.3], [3.29, 0.0, 44.98], [0.76, 0.01, 44.94], [-0.0, 4.0, 42.53], [4.05, 4.01, 42.57], [3.29, 2.0, 41.25], [0.76, 2.01, 41.21], [-0.0, 2.0, 38.8], [4.05, 2.01, 38.84], [3.24, 0.01, 37.57], [0.73, 0.0, 37.45], [-0.01, 4.01, 35.09], [4.03, 4.01, 35.11], [3.16, 1.97, 33.93], [0.69, 2.04, 33.7], [6.07, 6.01, 53.1], [3.84, 6.01, 53.94], [3.26, 4.01, 52.56], [0.71, 4.01, 52.31], [6.5, 0.01, 49.91], [3.99, 0.01, 50.07], [3.29, 6.01, 48.7], [0.76, 6.01, 48.66], [-0.0, 6.0, 46.26], [4.05, 6.01, 46.3], [3.29, 4.01, 44.98], [0.76, 4.01, 44.94], [-0.0, -0.0, 42.53], [4.05, 0.01, 42.57], [3.29, 6.01, 41.25], [0.76, 6.01, 41.21], [-0.0, 6.0, 38.8], [4.05, 6.01, 38.84], [3.28, 4.01, 37.52], [0.76, 4.0, 37.48], [0.01, 0.01, 35.0], [4.05, 0.01, 35.19], [3.16, 6.04, 33.93], [0.69, 5.97, 33.7]], "largest_force_eV_per_A": 0.02}, "run_times": ["structure search with the learned potential PET-MAD and D3 (112 atoms): 146 s on 16 vCPUs (AMD EPYC).", "r²SCAN+rVV10 potentials and edges of a bulk crystal in our DFT code, 2 runs (4 to 16 atoms): 5 to 11 s each on 16 vCPUs (AMD EPYC, Intel Xeon).", "HSE06 band edges of a bulk crystal in our DFT code, 2 runs (4 to 16 atoms): 12 to 23 s each on 16 vCPUs (AMD EPYC, Intel Xeon).", "r²SCAN+rVV10 relaxation of a slab in our DFT code, 3 runs (48 to 112 atoms): 24 to 308 s each on 16 vCPUs (AMD EPYC).", "r²SCAN+rVV10 single point of a slab in our DFT code, 3 runs (48 to 112 atoms): 46 to 261 s each on 16 vCPUs (AMD EPYC)."]}